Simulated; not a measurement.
{"title": "Br dissolved in Ti, between its sites and at its vacancies", "series": ["Br in elemental metals, at vacancies", "Br in elemental metals, between the sites", "Light impurities in Ti, at vacancies", "Light impurities in Ti, between the sites"], "method": "Plane-wave PAW DFT in VASP 6.6.1, in a neutral periodic cell of the ideal crystal, of fixed size, with no spin–orbit coupling. The supercells have no spin, though PBEsol tested the guest's main structures for a moment. The learned potentials PET-OMat-S 1.0 and PET-MAD-S 1.6 proposed structures and shaped the optimiser's steps, and give none of the values. r²SCAN relaxed them with quicker settings: a coarse 2×2×2 k-mesh, a smearing of 0.2 eV, a cutoff of 400 eV, and softer PAW datasets, some with fewer semicore shells. Those also gave the guest's force constants, by central differences with the host held still. Its final energies are single points at 500 eV, with the recommended or harder datasets, on a 5×5×4 mesh in the coarse mesh's density (Harris's energy), extrapolated from a smearing of 0.1 eV to none. For those each structure was given any symmetry that it had within 0.1 Å, and stretched to those datasets' lattice, which was relaxed at 800 eV. r²SCAN+rVV10, PBEsol and RPBE gave single points at those structures on the coarse mesh, stretched to each one's own lattice (for r²SCAN+rVV10 only to first order, by the pressure), and take r²SCAN's correction for the mesh and its force constants. Each relaxed its own gases and elements.", "search": "Each potential relaxed the guest from starts all over the crystal and within 2.8 Å of each vacancy, and shook the lowest forms. r²SCAN screened the unlike low ones by single points, and relaxed the likeliest. A lower form can be missed, and the guest meets no other defect or guest. Twenty random cases were searched again, harder and from another seed but with the same potentials. They gave no lower interstitial, and one trap that was 0.04 eV lower. ", "definitions": "A solution energy is that of putting one guest atom in the crystal, in the lowest form found, and is positive where that costs energy. It's static unless it has the zero-point energies, of the guest and the gas alone. At a vacancy the guest may take the empty site or lie beside it, and the removed atom joins the host. A binding energy is that gained when an interstitial guest meets a vacancy that is already there. A solubility is the guests per host atom in equilibrium with 1 bar of each named gas, for an ideal gas and guests that don't meet. Above about −2 it only says how far the guest's activity must fall for the solution to be dilute, and any compound that the guest forms with the host would cap it. Values at a temperature count the guest's own harmonic vibrations and its equivalent places, but not the host's vibrations, expansion, melting or changes of phase, which can be worth a decade or two. A relaxation volume is the defect's swelling of the crystal at a fixed shape: the rise in the cell's pressure times its volume, over the bulk modulus for an even scaling of the perfect crystal. A free crystal's can differ much where the crystal is anisotropic or its atoms shift under pressure, and a small one even in sign. The strain energy is roughly what the even swelling would release, and hasn't been taken off.", "known_errors": "We found no sound measurement for this sort of guest and host, so these values are unchecked. In tests, a still finer mesh moved solution and binding energies by up to 0.07 eV (6%) in eight cases, harder datasets at 600 eV by up to 0.04 eV (1%) in six, and a self-consistent density moved five solution energies by up to 0.03 eV (1%). Seventeen metals' vacancies were within 3% of a second program's. The fine mesh's own correction can be 0.6 eV (20 to 60%), so the other methods, which borrow it, aren't wholly independent. The cell's size wasn't tested. Relaxation volumes come from the coarse mesh, and were up to 12% off for five interstitials, and probably about 20% for copper's vacancy, though one doubtful test gave 50%.", "host": {"name": "Ti", "structure": "hexagonal close-packed", "space_group": "P6_3/mmc (194)", "r²SCAN lattice constants, Å": [2.939, 2.939, 4.644], "r²SCAN bulk modulus, under a uniform stretch with no relaxation, GPa": 117, "supercell": "96 sites, about 12 Å or more from their images"}, "forms": {"as an interstitial": {"solution energy, eV": {"from Br₂ gas": {"static": {"r²SCAN": 1.27, "r²SCAN+rVV10": 1.11, "PBEsol": 1.11, "RPBE": 1.77}, "with zero-point energies": {"r²SCAN": 1.3, "r²SCAN+rVV10": 1.14, "PBEsol": 1.15, "RPBE": 1.81}}, "from HBr, leaving H₂": {"static": {"r²SCAN": 1.81, "r²SCAN+rVV10": 1.64, "PBEsol": 1.64, "RPBE": 2.25}, "with zero-point energies": {"r²SCAN": 1.82, "r²SCAN+rVV10": 1.66, "PBEsol": 1.66, "RPBE": 2.27}}}, "agreement": "r²SCAN, r²SCAN+rVV10, PBEsol and RPBE put the static solution energy from Br₂ gas from 1.11 to 1.77 eV, a spread of 52% of r²SCAN's value.", "log₁₀ of the solubility in this form": {"under Br₂": {"100 °C": {"r²SCAN": -22.7, "r²SCAN+rVV10": -20.6, "PBEsol": -20.6, "RPBE": -29.5}, "400 °C": {"r²SCAN": -14.8, "r²SCAN+rVV10": -13.7, "PBEsol": -13.7, "RPBE": -18.6}, "800 °C": {"r²SCAN": -11.1, "r²SCAN+rVV10": -10.4, "PBEsol": -10.4, "RPBE": -13.5}}, "under HBr and H₂": {"100 °C": {"r²SCAN": -30.4, "r²SCAN+rVV10": -28.1, "PBEsol": -28.1, "RPBE": -36.4}, "400 °C": {"r²SCAN": -19.3, "r²SCAN+rVV10": -18.1, "PBEsol": -18.1, "RPBE": -22.6}, "800 °C": {"r²SCAN": -14.1, "r²SCAN+rVV10": -13.3, "PBEsol": -13.3, "RPBE": -16.2}}}, "r²SCAN's lowest form": {"form": "The guest lies 2.05 Å from the nearest site, which is one of Ti.", "guest's nearest atoms' distances, Å": {"Ti": [2.38, 2.38, 2.38, 2.38, 2.38, 2.38]}, "guest's Bader charge, e": -1.34, "guest's Bader volume, Å³": 20.1, "quanta of the guest's vibrations, meV": [29, 29, 32], "relaxation volume, Å³": 26.4, "strain energy of the fixed cell, eV": 0.15, "atoms around the guest (x y z from it, Å)": "Ti 0.00 1.91 -1.43; Ti -1.65 -0.95 -1.43; Ti 1.65 -0.95 -1.43; Ti -1.65 0.95 1.43; Ti 1.65 0.95 1.43; Ti 0.00 -1.91 1.43; Ti -2.96 1.71 -1.16; Ti 2.96 1.71 -1.16"}}, "at a vacancy": {"lone vacancy's formation energy, eV": {"r²SCAN": 2.33, "r²SCAN+rVV10": 2.42, "PBEsol": 2.19, "RPBE": 2.05}, "solution energy, with the making of the vacancy, eV": {"from Br₂ gas": {"static": {"r²SCAN": 0.89, "r²SCAN+rVV10": 0.7, "PBEsol": 0.49, "RPBE": 1.18}, "with zero-point energies": {"r²SCAN": 0.9, "r²SCAN+rVV10": 0.7, "PBEsol": 0.49, "RPBE": 1.18}}, "from HBr, leaving H₂": {"static": {"r²SCAN": 1.44, "r²SCAN+rVV10": 1.23, "PBEsol": 1.02, "RPBE": 1.65}, "with zero-point energies": {"r²SCAN": 1.42, "r²SCAN+rVV10": 1.22, "PBEsol": 1.0, "RPBE": 1.64}}}, "binding energy, eV": {"static": {"r²SCAN": 2.7, "r²SCAN+rVV10": 2.83, "PBEsol": 2.82, "RPBE": 2.65}, "with zero-point energies": {"r²SCAN": 2.73, "r²SCAN+rVV10": 2.86, "PBEsol": 2.85, "RPBE": 2.68}}, "agreement": "r²SCAN, r²SCAN+rVV10, PBEsol and RPBE put the static binding energy from 2.65 to 2.83 eV, a spread of 7% of r²SCAN's value.", "log₁₀ of the vacancies per host atom that would trap half of the guests": {"100 °C": {"r²SCAN": -38.1, "r²SCAN+rVV10": -39.8, "PBEsol": -39.7, "RPBE": -37.3}, "400 °C": {"r²SCAN": -21.8, "r²SCAN+rVV10": -22.7, "PBEsol": -22.7, "RPBE": -21.4}, "800 °C": {"r²SCAN": -14.3, "r²SCAN+rVV10": -14.8, "PBEsol": -14.8, "RPBE": -14.0}}, "log₁₀ of the solubility in this form, with vacancies in equilibrium": {"under Br₂": {"100 °C": {"r²SCAN": -16.1, "r²SCAN+rVV10": -13.4, "PBEsol": -10.5, "RPBE": -19.9}, "400 °C": {"r²SCAN": -10.5, "r²SCAN+rVV10": -9.0, "PBEsol": -7.4, "RPBE": -12.6}, "800 °C": {"r²SCAN": -7.8, "r²SCAN+rVV10": -6.9, "PBEsol": -5.9, "RPBE": -9.2}}, "under HBr and H₂": {"100 °C": {"r²SCAN": -23.7, "r²SCAN+rVV10": -21.0, "PBEsol": -18.1, "RPBE": -26.7}, "400 °C": {"r²SCAN": -14.9, "r²SCAN+rVV10": -13.4, "PBEsol": -11.8, "RPBE": -16.6}, "800 °C": {"r²SCAN": -10.8, "r²SCAN+rVV10": -9.8, "PBEsol": -8.8, "RPBE": -11.8}}}, "in r²SCAN": {"form": "The guest is on a site of Ti, 0.0 Å from its centre.", "guest's nearest atoms' distances, Å": {"Ti": [2.92, 2.92, 2.92, 2.92, 2.92, 2.92, 2.97, 2.97, 2.97, 2.97, 2.97, 2.97]}, "guest's Bader charge, e": -1.11, "guest's Bader volume, Å³": 23.5, "quanta of the guest's vibrations, meV": [9, 9, 10], "relaxation volume, Å³": 2.8, "strain energy of the fixed cell, eV": 0.0, "atoms around the guest (x y z from it, Å)": "Ti 1.49 -0.86 2.36; Ti -1.49 -0.86 2.36; Ti 0.00 1.72 2.36; Ti 1.49 -0.86 -2.36; Ti -1.49 -0.86 -2.36; Ti 0.00 1.72 -2.36; Ti 2.97 0.04 0.00; Ti -2.97 0.04 0.00; Ti -1.52 2.55 0.00; Ti 1.52 2.55 0.00; Ti 1.45 -2.59 0.00; Ti -1.45 -2.59 0.00"}}}, "run_times": ["a perfect crystal, relaxed in r²SCAN in VASP, 3 runs (2 atoms): 49 to 251 s each on 32 vCPUs (AMD EPYC, Intel Xeon).", "a perfect crystal, relaxed in PBEsol in VASP, 2 runs (2 atoms): 106 to 151 s each on 32 vCPUs (AMD EPYC).", "a perfect crystal, relaxed in RPBE in VASP, 2 runs (2 atoms): 98 to 138 s each on 32 vCPUs (AMD EPYC, Intel Xeon).", "a perfect crystal, relaxed in r²SCAN+rVV10 in VASP, 2 runs (2 atoms): 206 to 262 s each on 32 vCPUs (AMD EPYC).", "a reference gas, relaxed in r²SCAN in VASP, with its vibrations, 3 runs (2 atoms): 171 to 225 s each on 16 vCPUs (AMD EPYC).", "a reference gas, relaxed in PBEsol in VASP, with its vibrations, 3 runs (2 atoms): 78 to 195 s each on 16 vCPUs (AMD EPYC).", "a reference gas, relaxed in RPBE in VASP, with its vibrations, 3 runs (2 atoms): 80 to 177 s each on 16 vCPUs (AMD EPYC).", "a reference gas, relaxed in r²SCAN+rVV10 in VASP, with its vibrations, 3 runs (2 atoms): 389 to 766 s each on 16 vCPUs (AMD EPYC).", "single points in r²SCAN and r²SCAN+rVV10 in VASP, with Bader charges by critic2, and r²SCAN's levels on the fine mesh, 7 runs (95 to 97 atoms): 3,574 to 11,682 s each on 32 vCPUs (AMD EPYC, Intel Xeon).", "a PBEsol single point in VASP, on the coarse mesh, 7 runs (95 to 97 atoms): 853 to 1,067 s each on 16 vCPUs (AMD EPYC, Intel Xeon).", "a RPBE single point in VASP, on the coarse mesh, 7 runs (95 to 97 atoms): 976 to 1,262 s each on 16 vCPUs (AMD EPYC, Intel Xeon).", "a search for forms and paths with the learned potential PET-OMat-S 1.0, which only proposes structures (97 atoms): 338 s on 8 vCPUs (AMD EPYC).", "a search for forms and paths with the learned potential PET-MAD-S 1.6, which only proposes structures (97 atoms): 532 s on 8 vCPUs (AMD EPYC).", "the choice of the next runs, with any further paths from the learned potential PET-OMat-S 1.0, 13 runs: 2 to 24 s each on 4 vCPUs (AMD EPYC, Intel Xeon).", "a r²SCAN single point in VASP, to screen a proposed structure, 21 runs (95 to 97 atoms): 883 to 1,950 s each on 16 vCPUs (AMD EPYC, Intel Xeon).", "a r²SCAN relaxation in VASP, with the guest's force constants, 2 runs (96 to 97 atoms): 3,395 to 8,141 s each on 32 vCPUs (AMD EPYC).", "a r²SCAN search for a saddle in VASP, with the guest's force constants and a descent to its ends, 8 runs (97 atoms): 2,452 to 8,933 s each on 32 vCPUs (AMD EPYC, Intel Xeon).", "a r²SCAN search for a saddle in VASP, from an elastic band, with the guest's force constants and a descent to its ends, 4 runs (97 atoms): 5,341 to 9,827 s each on 32 vCPUs (AMD EPYC, Intel Xeon).", "PBEsol single points in VASP, with and without spin, 3 runs (96 to 97 atoms): 1,683 to 2,616 s each on 16 vCPUs (AMD EPYC).", "a search for single sites' forms with the learned potential PET-MAD-S 1.6, which only proposes structures (95 atoms): 170 s on 4 vCPUs (AMD EPYC).", "a search for single sites' forms with the learned potential PET-OMat-S 1.0, which only proposes structures (95 atoms): 131 s on 4 vCPUs (AMD EPYC).", "a r²SCAN relaxation in VASP (95 atoms): 1,692 s on 32 vCPUs (AMD EPYC).", "a search for the guest's forms at a vacancy with the learned potential PET-OMat-S 1.0, which only proposes structures (96 atoms): 124 s on 8 vCPUs (AMD EPYC).", "a search for the guest's forms at a vacancy with the learned potential PET-MAD-S 1.6, which only proposes structures (96 atoms): 208 s on 8 vCPUs (AMD EPYC)."]}